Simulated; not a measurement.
{"material": "P6₃mc InN(11-20) on F-43m BP(111)B", "family": "junctions of semiconductors and insulators", "design": {"substrate": "BP", "film": "InN", "fit": 1}, "method": "One abrupt interface between two stoichiometric slabs in vacuum, at 0 K, with the film strained to the substrate. Indices are on the axes of each space group's standard setting. Each crystal was relaxed beforehand in r²SCAN+rVV10 in VASP. The learned potential PET-MAD ranked its faces and endings, and with D3 chose the arrangement, and but for magnetic metals and some other magnets set the film's thinning and inner displacements and each slab's far face, which DFT holds as they are. r²SCAN+rVV10 in our DFT code (PAW, 480 eV, dipole correction) relaxed up to 6 Å on each side of the interface, and the same atoms of each slab alone, for up to three pairs of endings. The values are those of the pair with the highest work of separation less the cost of its two cuts, which is the potential's less what the bare slabs gain in DFT. Band edges are those of the unstrained bulk crystals in HSE06, plus any spin–orbit shift from r²SCAN in VASP, lined up by the atoms' potentials in each slab's middle, and followed to the interface along any field there.", "check_against_measurements": {"summary": "The valence offsets were compared with published measurements on 103 pairs, whatever face was measured, and the conduction offsets on 40, many of them derived from measured gaps. They were 0.91 and 0.93 eV off (root mean square). Half of the valence offsets were within 0.38 eV, but 19 missed by over 1 eV, and the worst by 3.9 eV. Sorted afterwards, those with a face that is said to be made neutral by a partly filled plane, or with a warning of a field, did no better than predicting no change, and those with a gap of over 6 eV were about 1.2 eV off. The work and the dipole are unchecked. About a fifth of the library was added after this comparison: most of its magnets, ordered alloys and semimetals, every crystal of over 24 atoms, and those with Pr, Nd or a noble gas.", "properties": {"valence offset": {"bar": "missed, with a mean error in a change of 0.92 eV, against a bar of 0.35 and 1.76 for predicting no change", "least_change_taken_as_resolved": "0.95 eV"}, "conduction offset": {"bar": "missed, with a mean error in a change of 0.70 eV, against a bar of 0.35 and 1.42 for predicting no change", "least_change_taken_as_resolved": "0.95 eV"}}}, "known_limit": "Our DFT code often warns that a k-mesh, which is shifted off Γ, lacks the crystal's symmetry. For 107 bulk crystals with that warning, the HSE06 gaps were within 0.1 eV of VASP's. Its effect on the slabs is untested.", "warnings": ["Nothing tests how far the two crystals would react in time, or whether this interface could be grown. Other faces, endings or oxygen contents can give very different values."], "caution": "Some of these results are doubtful; see the notes after them.", "substrate": {"formula": "BP", "space_group": "F-43m", "lattice_lengths_A": [4.527, 4.527, 4.527], "face": "(111)B", "cells_in_the_ending": 4, "outer_planes_before_relaxing": "B, P₄ at 2.0 Å, B₄ at 2.6 Å", "on_the_relaxed_bare_face": "each element's outermost atom lies at a depth of 0.0 Å for B and 0.5 Å for P", "hse06_gap_eV": 1.95, "r2scan_rvv10_gap_without_spin_orbit_coupling_eV": 1.38, "spin_orbit_coupling_included": false, "bare_ionisation_energy_eV": 5.73, "bare_electron_affinity_eV": 3.78}, "film": {"formula": "InN", "space_group": "P6_3mc", "lattice_lengths_A": [3.54, 3.54, 5.723], "face": "(11-20)", "cells_in_the_ending": 1, "outer_planes_before_relaxing": "In₂N₂, In₂N₂ at 1.8 Å", "on_the_relaxed_bare_face": "each element's outermost atom lies at a depth of 0.0 Å for N and 0.2 Å for In", "note": "The lattice lengths are the unstrained crystal's, and the bare levels the strained film's.", "hse06_gap_eV": 0.68, "r2scan_rvv10_gap_without_spin_orbit_coupling_eV": 0.04, "spin_orbit_coupling_included": true, "bare_ionisation_energy_eV": 5.98, "bare_electron_affinity_eV": 5.29}, "fit": "2 cells of InN(11-20) on 8 of BP(111)B, with [1-100] along [10-1], in 71.0 Å² and 248 atoms; the film is strained by +4.4% and −3.1% in the plane and −0.7% along its normal", "values": {"valence_offset_eV": -0.54, "conduction_offset_eV": -1.81, "work_of_separation_J_per_m2": 2.14, "shortest_distance_across_A": 1.29, "interface_dipole_eV": -0.29, "alignment": "staggered (type II), with the lower conduction edge in InN and the higher valence edge in BP"}, "standard_errors": {"valence_offset_eV": 0.2, "conduction_offset_eV": 0.2, "interface_dipole_eV": 0.2}, "definitions": {"valence_offset_eV": "The film's valence edge less the substrate's.", "conduction_offset_eV": "The film's conduction edge less the substrate's.", "work_of_separation_J_per_m2": "The energy to part the interface into two relaxed slabs, with the film still strained.", "shortest_distance_across_A": "The shortest distance between an atom of the substrate and one of the film.", "interface_dipole_eV": "How far joining raises the film's levels against the substrate's, from where a common vacuum level puts them.", "standard_errors": "Rough allowances for tied endings, a field in a slab, charge in r²SCAN's bands or a semimetal's gap on the k-mesh. They aren't statistical, and leave out the method's own error."}, "search": ["the learned potential PET-MAD, with D3's dispersion, relaxed 32 placings of 2 pairs of endings, and has a work of separation of 2.18 J/m² for this one", "BP(111)B is made neutral by a partly filled outer plane, and ends, before relaxing and in 4 cells of its face, in B, P₄ at 2.0 Å, B₄ at 2.6 Å", "InN ends, before relaxing and in one cell of its face, in In₂N₂, In₂N₂ at 1.8 Å"], "other_endings": ["in the same DFT with BP ending in P₃, B₄ at 0.7 Å, P₄ at 2.6 Å, which ranks 0.16 J/m² behind: valence offset −0.36 eV, conduction offset −1.63 eV, dipole −0.83 eV and work of separation 1.97 J/m², with a bare ionisation energy of 6.44 eV for BP and N–P nearest across (its joined cell's furthest atom, of B, moved 0.76 Å; less sure, for a field in a slab, charge in r²SCAN's own bands and states deep in a bare slab's gap)"], "bonding": "shortest distance across 1.29 Å (N–B, the film's atom first); contacts within 1.17 times their covalent radii and 0.7 Å of both atoms' shortest: N–B 2.8 per nm² at 1.29–1.35 Å, N–P 1.4 per nm² at 1.76 Å, In–P 5.6 per nm² at 2.52–2.69 Å", "structure": {"cell_A": [[6.402, 0.0, 0.0], [0.0, 11.089, 0.0], [0.0, 0.0, 60.48]], "symbols": "B B B P P P P B B B B P P P P B B B B P P P P B B B B P P P P B B B B P P P P B B B B P P P P B B B B P P P P B B B B P P P P B B B B P P P P B B B B P P P P B B B B P P P P B B B B P P P P B B B B P P P P B B B B P P P P B B B B P P P P B B B B P P P P B B B B P P P P B B B B P P P P B In In N N In In N N In In N N In In N N In In N N In In N N In In N N In In N N In In N N In In N N In In N N In In N N In In N N In In N N In In N N In In N N In In N N In In N N In In N N In In N N In In N N In In N N In In N N In In N N In In N N In In N N", "substrate_atoms": 144, "positions_from_the_learned_potential_A": [[4.85, 2.75, 7.87], [0.0, 0.06, 7.87], [1.55, 2.75, 7.87], [1.67, 0.9, 8.05], [6.4, 3.78, 8.05], [4.74, 0.89, 8.05], [3.2, 3.7, 8.1], [0.0, 3.71, 10.09], [1.61, 0.92, 10.09], [3.2, 3.7, 10.15], [4.8, 0.92, 10.09], [3.2, 1.84, 10.75], [1.6, 4.63, 10.75], [0.0, 1.85, 10.74], [4.81, 4.62, 10.75], [1.6, 4.62, 12.71], [3.2, 1.85, 12.71], [4.8, 4.62, 12.71], [0.0, 1.85, 12.71], [4.8, 2.77, 13.36], [0.0, 0.0, 13.36], [1.6, 2.77, 13.36], [3.2, 0.0, 13.36], [0.0, 0.0, 15.32], [4.8, 2.77, 15.32], [3.2, 0.0, 15.32], [1.6, 2.77, 15.32], [0.0, 3.7, 15.98], [1.6, 0.92, 15.98], [3.2, 3.7, 15.98], [4.8, 0.92, 15.98], [1.6, 0.92, 17.94], [6.4, 3.7, 17.94], [4.8, 0.92, 17.94], [3.2, 3.7, 17.94], [1.6, 4.62, 18.59], [3.2, 1.85, 18.59], [4.8, 4.62, 18.59], [0.0, 1.85, 18.59], [3.2, 1.85, 20.55], [1.6, 4.62, 20.55], [0.0, 1.85, 20.55], [4.8, 4.62, 20.55], [0.0, 0.0, 21.2], [4.8, 2.77, 21.2], [3.2, 0.0, 21.2], [1.6, 2.77, 21.2], [4.8, 2.77, 23.16], [0.0, 0.0, 23.16], [1.6, 2.77, 23.16], [3.2, 0.0, 23.16], [1.6, 0.92, 23.82], [6.4, 3.7, 23.82], [4.8, 0.92, 23.82], [3.2, 3.7, 23.82], [0.0, 3.71, 25.77], [1.61, 0.93, 25.76], [3.22, 3.7, 25.81], [4.81, 0.92, 25.76], [3.22, 1.84, 26.42], [1.6, 4.63, 26.44], [0.01, 1.86, 26.37], [4.84, 4.62, 26.51], [1.63, 4.65, 28.41], [3.26, 1.85, 28.39], [4.88, 4.6, 28.56], [0.0, 1.87, 28.27], [4.87, 2.72, 29.13], [6.36, 0.06, 28.94], [1.62, 2.77, 28.91], [3.16, 0.0, 29.02], [1.87, 2.53, 30.78], [1.65, 8.3, 7.87], [3.2, 5.6, 7.87], [4.75, 8.3, 7.87], [4.87, 6.44, 8.05], [3.2, 9.32, 8.05], [1.53, 6.44, 8.05], [6.4, 9.25, 8.1], [3.2, 9.25, 10.09], [4.81, 6.47, 10.09], [0.0, 9.24, 10.15], [1.6, 6.47, 10.09], [0.0, 7.39, 10.75], [4.8, 10.17, 10.75], [3.21, 7.39, 10.74], [1.61, 10.17, 10.75], [4.8, 10.16, 12.71], [6.4, 7.39, 12.71], [1.6, 10.16, 12.71], [3.2, 7.39, 12.71], [1.6, 8.32, 13.36], [3.2, 5.54, 13.36], [4.8, 8.32, 13.36], [6.4, 5.54, 13.36], [3.2, 5.54, 15.32], [1.6, 8.32, 15.32], [6.4, 5.54, 15.32], [4.8, 8.32, 15.32], [3.2, 9.24, 15.98], [4.8, 6.47, 15.98], [0.0, 9.24, 15.98], [1.6, 6.47, 15.98], [4.8, 6.47, 17.94], [3.2, 9.24, 17.94], [1.6, 6.47, 17.94], [6.4, 9.24, 17.94], [4.8, 10.16, 18.59], [0.0, 7.39, 18.59], [1.6, 10.16, 18.59], [3.2, 7.39, 18.59], [0.0, 7.39, 20.55], [4.8, 10.16, 20.55], [3.2, 7.39, 20.55], [1.6, 10.16, 20.55], [3.2, 5.54, 21.2], [1.6, 8.32, 21.2], [6.4, 5.54, 21.2], [4.8, 8.32, 21.2], [1.6, 8.32, 23.16], [3.2, 5.54, 23.16], [4.8, 8.32, 23.16], [6.4, 5.54, 23.16], [4.8, 6.47, 23.82], [3.2, 9.24, 23.82], [1.6, 6.47, 23.82], [0.0, 9.24, 23.82], [3.18, 9.24, 25.77], [4.78, 6.45, 25.78], [6.39, 9.23, 25.78], [1.58, 6.46, 25.77], [6.37, 7.37, 26.44], [4.78, 10.16, 26.41], [3.18, 7.38, 26.41], [1.58, 10.17, 26.42], [4.77, 10.2, 28.37], [6.39, 7.34, 28.41], [1.55, 10.18, 28.38], [3.13, 7.38, 28.36], [1.52, 8.33, 29.0], [3.24, 5.54, 29.03], [4.77, 8.32, 28.94], [0.1, 5.55, 29.28], [4.03, 8.28, 30.63], [2.51, 10.24, 52.35], [0.81, 1.92, 52.35], [2.74, 2.66, 52.61], [0.58, 10.98, 52.61], [5.89, 10.35, 50.88], [3.83, 2.04, 50.88], [5.9, 2.65, 50.83], [3.82, 10.97, 50.83], [2.7, 10.35, 49.05], [0.62, 2.03, 49.05], [2.71, 2.64, 49.09], [0.61, 10.96, 49.09], [5.91, 10.36, 47.32], [3.81, 2.04, 47.32], [5.9, 2.65, 47.32], [3.82, 10.97, 47.32], [2.71, 10.36, 45.56], [0.61, 2.04, 45.56], [2.7, 2.65, 45.56], [0.62, 10.97, 45.56], [5.91, 10.36, 43.81], [3.81, 2.04, 43.81], [5.9, 2.65, 43.81], [3.82, 10.97, 43.81], [2.71, 10.36, 42.05], [0.61, 2.04, 42.05], [2.7, 2.65, 42.05], [0.62, 10.97, 42.05], [5.91, 10.36, 40.29], [3.81, 2.04, 40.29], [5.9, 2.65, 40.29], [3.82, 10.97, 40.29], [2.71, 10.36, 38.53], [0.61, 2.04, 38.53], [2.7, 2.65, 38.53], [0.62, 10.97, 38.53], [5.91, 10.36, 36.77], [3.81, 2.04, 36.77], [5.9, 2.65, 36.77], [3.82, 10.97, 36.78], [2.69, 10.4, 35.04], [0.57, 2.12, 34.96], [2.66, 2.68, 35.05], [0.64, 11.06, 35.11], [5.89, 10.26, 33.53], [3.82, 2.17, 33.37], [5.88, 2.62, 33.09], [3.89, 11.08, 33.32], [2.81, 10.69, 31.54], [6.36, 1.34, 31.3], [2.73, 2.98, 31.68], [0.75, 10.41, 31.86], [2.51, 4.69, 52.35], [0.81, 7.47, 52.35], [2.74, 8.21, 52.61], [0.58, 5.43, 52.61], [5.89, 4.81, 50.88], [3.83, 7.58, 50.88], [5.9, 8.2, 50.83], [3.82, 5.43, 50.83], [2.7, 4.81, 49.05], [0.62, 7.58, 49.05], [2.71, 8.19, 49.09], [0.61, 5.41, 49.09], [5.91, 4.82, 47.32], [3.81, 7.59, 47.32], [5.9, 8.2, 47.32], [3.82, 5.43, 47.32], [2.71, 4.82, 45.56], [0.61, 7.59, 45.56], [2.7, 8.2, 45.56], [0.62, 5.43, 45.56], [5.91, 4.82, 43.81], [3.81, 7.59, 43.81], [5.9, 8.2, 43.81], [3.82, 5.43, 43.81], [2.71, 4.82, 42.05], [0.61, 7.59, 42.05], [2.7, 8.2, 42.05], [0.62, 5.43, 42.05], [5.91, 4.82, 40.29], [3.81, 7.59, 40.29], [5.9, 8.2, 40.29], [3.82, 5.43, 40.29], [2.71, 4.82, 38.53], [0.61, 7.59, 38.53], [2.7, 8.2, 38.53], [0.62, 5.43, 38.53], [5.91, 4.82, 36.77], [3.81, 7.59, 36.77], [5.9, 8.2, 36.77], [3.82, 5.43, 36.78], [2.7, 4.82, 35.03], [0.66, 7.49, 35.08], [2.7, 8.22, 35.03], [0.58, 5.33, 34.84], [5.92, 4.8, 32.95], [3.99, 7.52, 33.51], [6.01, 8.11, 33.32], [3.81, 5.43, 33.2], [2.64, 5.17, 31.44], [0.71, 8.19, 31.46], [3.24, 8.35, 31.65], [0.42, 5.71, 31.01]], "relaxed_positions_A": [[4.85, 2.75, 7.87], [0.0, 0.06, 7.87], [1.55, 2.75, 7.87], [1.67, 0.9, 8.05], [6.4, 3.78, 8.05], [4.74, 0.89, 8.05], [3.2, 3.7, 8.1], [0.0, 3.71, 10.09], [1.61, 0.92, 10.09], [3.2, 3.7, 10.15], [4.8, 0.92, 10.09], [3.2, 1.84, 10.75], [1.6, 4.63, 10.75], [0.0, 1.85, 10.74], [4.81, 4.62, 10.75], [1.6, 4.62, 12.71], [3.2, 1.85, 12.71], [4.8, 4.62, 12.71], [0.0, 1.85, 12.71], [4.8, 2.77, 13.36], [0.0, 0.0, 13.36], [1.6, 2.77, 13.36], [3.2, 0.0, 13.36], [0.0, 0.0, 15.32], [4.8, 2.77, 15.32], [3.2, 0.0, 15.32], [1.6, 2.77, 15.32], [0.0, 3.7, 15.98], [1.6, 0.92, 15.98], [3.2, 3.7, 15.98], [4.8, 0.92, 15.98], [1.6, 0.92, 17.94], [6.4, 3.7, 17.94], [4.8, 0.92, 17.94], [3.2, 3.7, 17.94], [1.6, 4.62, 18.59], [3.2, 1.85, 18.59], [4.8, 4.62, 18.59], [0.0, 1.85, 18.59], [3.2, 1.85, 20.55], [1.6, 4.62, 20.55], [0.0, 1.85, 20.55], [4.8, 4.62, 20.55], [0.0, 0.0, 21.2], [4.8, 2.77, 21.2], [3.2, 0.0, 21.2], [1.6, 2.77, 21.2], [4.8, 2.77, 23.16], [0.0, 0.0, 23.16], [1.6, 2.77, 23.16], [3.2, 0.0, 23.16], [1.6, 0.92, 23.82], [6.4, 3.7, 23.82], [4.8, 0.92, 23.82], [3.2, 3.7, 23.82], [0.01, 3.71, 25.77], [1.61, 0.93, 25.77], [3.22, 3.7, 25.82], [4.81, 0.93, 25.77], [3.22, 1.84, 26.44], [1.6, 4.63, 26.44], [0.01, 1.86, 26.38], [4.84, 4.62, 26.51], [1.63, 4.64, 28.4], [3.27, 1.85, 28.41], [4.88, 4.6, 28.55], [0.01, 1.87, 28.3], [4.88, 2.73, 29.16], [6.37, 0.06, 28.98], [1.63, 2.77, 28.94], [3.17, -0.01, 29.05], [1.82, 2.5, 30.85], [1.65, 8.3, 7.87], [3.2, 5.6, 7.87], [4.75, 8.3, 7.87], [4.87, 6.44, 8.05], [3.2, 9.32, 8.05], [1.53, 6.44, 8.05], [6.4, 9.25, 8.1], [3.2, 9.25, 10.09], [4.81, 6.47, 10.09], [0.0, 9.24, 10.15], [1.6, 6.47, 10.09], [0.0, 7.39, 10.75], [4.8, 10.17, 10.75], [3.21, 7.39, 10.74], [1.61, 10.17, 10.75], [4.8, 10.16, 12.71], [6.4, 7.39, 12.71], [1.6, 10.16, 12.71], [3.2, 7.39, 12.71], [1.6, 8.32, 13.36], [3.2, 5.54, 13.36], [4.8, 8.32, 13.36], [6.4, 5.54, 13.36], [3.2, 5.54, 15.32], [1.6, 8.32, 15.32], [6.4, 5.54, 15.32], [4.8, 8.32, 15.32], [3.2, 9.24, 15.98], [4.8, 6.47, 15.98], [0.0, 9.24, 15.98], [1.6, 6.47, 15.98], [4.8, 6.47, 17.94], [3.2, 9.24, 17.94], [1.6, 6.47, 17.94], [6.4, 9.24, 17.94], [4.8, 10.16, 18.59], [0.0, 7.39, 18.59], [1.6, 10.16, 18.59], [3.2, 7.39, 18.59], [0.0, 7.39, 20.55], [4.8, 10.16, 20.55], [3.2, 7.39, 20.55], [1.6, 10.16, 20.55], [3.2, 5.54, 21.2], [1.6, 8.32, 21.2], [6.4, 5.54, 21.2], [4.8, 8.32, 21.2], [1.6, 8.32, 23.16], [3.2, 5.54, 23.16], [4.8, 8.32, 23.16], [6.4, 5.54, 23.16], [4.8, 6.47, 23.82], [3.2, 9.24, 23.82], [1.6, 6.47, 23.82], [0.0, 9.24, 23.82], [3.19, 9.24, 25.77], [4.79, 6.45, 25.79], [6.39, 9.23, 25.79], [1.59, 6.46, 25.78], [6.38, 7.37, 26.44], [4.79, 10.16, 26.42], [3.18, 7.39, 26.42], [1.59, 10.17, 26.43], [4.78, 10.2, 28.38], [6.4, 7.34, 28.41], [1.56, 10.18, 28.39], [3.14, 7.38, 28.38], [1.53, 8.33, 29.02], [3.24, 5.54, 29.04], [4.78, 8.32, 28.93], [0.1, 5.55, 29.27], [4.15, 8.27, 30.69], [2.5, 10.23, 52.39], [0.8, 1.91, 52.39], [2.72, 2.65, 52.65], [0.57, 10.97, 52.65], [5.88, 10.35, 50.92], [3.82, 2.03, 50.92], [5.89, 2.64, 50.87], [3.81, 10.96, 50.87], [2.69, 10.34, 49.09], [0.61, 2.03, 49.09], [2.7, 2.63, 49.13], [0.6, 10.95, 49.13], [5.9, 10.35, 47.36], [3.8, 2.04, 47.36], [5.89, 2.64, 47.36], [3.81, 10.96, 47.36], [2.7, 10.35, 45.61], [0.6, 2.04, 45.61], [2.69, 2.64, 45.61], [0.61, 10.96, 45.61], [5.9, 10.35, 43.85], [3.8, 2.04, 43.85], [5.89, 2.64, 43.85], [3.81, 10.96, 43.85], [2.7, 10.35, 42.09], [0.6, 2.04, 42.09], [2.69, 2.64, 42.09], [0.61, 10.96, 42.09], [5.9, 10.35, 40.33], [3.8, 2.04, 40.33], [5.89, 2.64, 40.33], [3.81, 10.96, 40.33], [2.7, 10.35, 38.58], [0.6, 2.04, 38.57], [2.69, 2.64, 38.57], [0.61, 10.96, 38.58], [5.9, 10.35, 36.82], [3.8, 2.04, 36.82], [5.89, 2.64, 36.82], [3.81, 10.96, 36.82], [2.68, 10.4, 35.06], [0.54, 2.11, 35.0], [2.64, 2.66, 35.1], [0.63, 11.04, 35.15], [5.89, 10.25, 33.55], [3.77, 2.17, 33.37], [5.85, 2.61, 33.17], [3.88, 11.07, 33.36], [2.82, 10.67, 31.57], [6.35, 1.31, 31.36], [2.77, 2.99, 31.66], [0.77, 10.32, 31.88], [2.5, 4.69, 52.39], [0.8, 7.46, 52.39], [2.72, 8.2, 52.65], [0.57, 5.42, 52.65], [5.88, 4.8, 50.92], [3.82, 7.57, 50.92], [5.89, 8.19, 50.87], [3.81, 5.42, 50.87], [2.69, 4.8, 49.09], [0.61, 7.57, 49.09], [2.7, 8.18, 49.13], [0.6, 5.41, 49.13], [5.9, 4.81, 47.36], [3.8, 7.58, 47.36], [5.89, 8.19, 47.36], [3.81, 5.42, 47.36], [2.7, 4.81, 45.61], [0.6, 7.58, 45.61], [2.69, 8.19, 45.61], [0.61, 5.42, 45.61], [5.9, 4.81, 43.85], [3.8, 7.58, 43.85], [5.89, 8.19, 43.85], [3.81, 5.42, 43.85], [2.7, 4.81, 42.09], [0.6, 7.58, 42.09], [2.69, 8.19, 42.09], [0.61, 5.42, 42.09], [5.9, 4.81, 40.33], [3.8, 7.58, 40.33], [5.89, 8.19, 40.33], [3.81, 5.42, 40.33], [2.7, 4.81, 38.58], [0.6, 7.58, 38.57], [2.69, 8.19, 38.57], [0.61, 5.42, 38.58], [5.9, 4.81, 36.82], [3.8, 7.58, 36.82], [5.89, 8.19, 36.82], [3.81, 5.42, 36.82], [2.68, 4.8, 35.06], [0.65, 7.48, 35.12], [2.69, 8.22, 35.07], [0.56, 5.32, 34.89], [5.91, 4.78, 32.98], [3.98, 7.52, 33.54], [6.0, 8.09, 33.38], [3.79, 5.42, 33.24], [2.66, 5.13, 31.46], [0.72, 8.13, 31.5], [3.28, 8.34, 31.65], [0.41, 5.74, 30.99]], "largest_force_eV_per_A": 0.052}, "notes_on_the_results": {"warnings": ["The slab of BP carries a field, by which its levels are put 0.18 eV higher at the interface than in its middle. The values are less sure for that.", "Alone, the slab of BP has states deep in its gap, as a face that isn't fully reconstructed does. Its bare levels, the dipole and the work may therefore be far from a real surface's, and so may the line-up where the crystals hardly bond.", "The slab of InN carries a field, by which its levels are put 0.13 eV lower at the interface than in its middle. The values are less sure for that.", "r²SCAN all but closes InN's gap, so its edges are less sure.", "In r²SCAN's narrower gaps the two crystals' bands overlap, so charge that passes between them may make the offsets too small.", "Alone, the slab of BP has rearranged, moving an atom of B by 2.2 Å. Its bare levels are that slab's, and the work is measured against it."]}, "run_times": ["structure search with the learned potential PET-MAD and D3 (248 atoms): 746 s on 16 vCPUs (AMD EPYC).", "r²SCAN+rVV10 potentials and edges of a bulk crystal in our DFT code, 2 runs (2 to 4 atoms): 4 to 6 s each on 16 vCPUs (AMD EPYC, Intel Xeon).", "HSE06 band edges of a bulk crystal in our DFT code, 2 runs (2 to 4 atoms): 6 to 7 s each on 16 vCPUs (AMD EPYC, Intel Xeon).", "r²SCAN+rVV10 relaxation of a slab in our DFT code, 5 runs (104 to 248 atoms): 130 to 733 s each on 16 vCPUs (AMD EPYC).", "r²SCAN+rVV10 single point of a slab in our DFT code, 5 runs (104 to 248 atoms): 52 to 217 s each on 16 vCPUs (AMD EPYC, Intel Xeon)."]}